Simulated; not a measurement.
{"material": "P6₃/mmc Ti₂AlN(0001) on I4/mmm Dy₂O₂Te(103)", "family": "metals on semiconductors and insulators", "design": {"substrate": "Dy2O2Te", "film": "Ti2AlN", "fit": 1}, "method": "One abrupt interface between two stoichiometric slabs in vacuum, at 0 K, with the film strained to the substrate. Indices are on the axes of each space group's standard setting. Each crystal was relaxed beforehand in r²SCAN+rVV10 in VASP. The learned potential PET-MAD ranked its faces and endings, and with D3 chose the arrangement, and but for magnetic metals and some other magnets set the film's thinning and inner displacements and each slab's far face, which DFT holds as they are. r²SCAN+rVV10 in our DFT code (PAW, 480 eV, dipole correction) relaxed up to 6 Å on each side of the interface, and the same atoms of each slab alone, for up to three pairs of endings. The values are those of the pair with the highest work of separation less the cost of its two cuts, which is the potential's less what the bare slabs gain in DFT. Band edges are those of the unstrained bulk crystals in HSE06, plus any spin–orbit shift from r²SCAN in VASP, lined up by the atoms' potentials in each slab's middle, and followed to the interface along any field there.", "check_against_measurements": {"summary": "The barriers were compared with published measurements on 249 pairs, whatever face was measured and with a pair's two barriers related by its measured gap, and were 0.45 eV off for electrons and 0.53 for holes (root mean square), with the largest misses on wide gaps. Their differences between two substrates under one metal beat predicting none, though for electrons only narrowly without the gaps of over 5 eV, but those between two metals on one substrate didn't: they were 0.44 eV off against 0.38, though 70% of those measured at 0.2 eV or more had the right sign. The works were compared with those of 62 pairs, mostly from liquid drops on ceramics or glass and then raised by 28% (the median by which the solid metals' calculated surface energies exceed their liquids' measured surface tensions), and were 0.76 J/m² too high on average, most of all on nitrides, SiC and diamond, and their differences were worse than predicting none (1.04 against 0.54 J/m²). The dipole is unchecked. Where two metals' barriers were calculated to differ by 0.65 eV or more, the measured difference was typically a third of that, so a ranking of metals is the calculation's, and may not hold in real contacts. The 25 electron barriers that were calculated at 0.6 eV or less, with 1.5 eV or more for holes, were 0.5 eV too low on average. About a fifth of the library was added after this comparison: most of its magnets, ordered alloys and semimetals, every crystal of over 24 atoms, and those with Pr, Nd or a noble gas. Eleven electron barriers with those metals, seven of them Cr's, were then 0.77 eV off, or 0.43 without Cr on BN, which was 2.2 eV too low. Three more were stopped unfinished.", "properties": {"electron barrier": {"bar": "missed, with an error in a change of substrate of 0.63 eV, against a bar of 0.40 and 1.31 for predicting no change", "least_change_taken_as_resolved": "0.65 eV"}, "hole barrier": {"bar": "missed, with an error in a change of substrate of 0.80 eV, against a bar of 0.40 and 1.71 for predicting no change", "least_change_taken_as_resolved": "0.8 eV"}}, "failed": {"a barrier's change between two metals on one substrate": "an error of 0.44 eV, against a bar of 0.40 and 0.38 for predicting no change", "work of separation": "an error in a change of 1.04 J/m², against a bar of 0.45 and 0.54 for predicting no change"}}, "known_limit": "Against measurements of liquid metals on crystals with a gap, this method's works of separation did worse than predicting no change. They are those of ideal, clean faces, and can be many times the measured ones, above all on diamond, SiC and nitrides. Where our DFT code holds a lanthanide's 4f shell in the core, it uses pslibrary's PAW files with an added f projector. That projector was set by agreement with VASP, so a repeat in VASP isn't wholly independent.", "warnings": ["The 4f electrons of Dy are held in the core, as for a trivalent atom, by pslibrary's PAW files with an added f projector that was set by agreement with VASP.", "Nothing tests how far the two crystals would react in time, or whether this interface could be grown. Other faces, endings or oxygen contents can give very different values."], "caution": "Some of these results are doubtful; see the notes after them.", "substrate": {"formula": "Dy2O2Te", "space_group": "I4/mmm", "lattice_lengths_A": [3.899, 3.899, 12.369], "face": "(103)", "cells_in_the_ending": 1, "outer_planes_before_relaxing": "O, Dy₂Te at 0.7 Å, O at 1.4 Å, O at 2.8 Å", "on_the_relaxed_bare_face": "each element's outermost atom lies at a depth of 0.0 Å for O, 0.6 Å for Te and 0.7 Å for Dy", "hse06_gap_eV": 1.67, "r2scan_rvv10_gap_without_spin_orbit_coupling_eV": 1.45, "spin_orbit_coupling_included": true, "bare_ionisation_energy_eV": 4.56, "bare_electron_affinity_eV": 2.9}, "film": {"formula": "Ti2AlN", "space_group": "P6_3/mmc", "lattice_lengths_A": [2.975, 2.975, 13.605], "face": "(0001)", "cells_in_the_ending": 1, "outer_planes_before_relaxing": "Ti, N at 1.2 Å, Ti at 2.3 Å", "on_the_relaxed_bare_face": "each element's outermost atom lies at a depth of 0.0 Å for Ti, 1.2 Å for N and 4.6 Å for Al", "note": "The lattice lengths are the unstrained crystal's, and the bare levels the strained film's.", "bare_work_function_eV": 4.9}, "fit": "9 cells of Ti₂AlN(0001) on 2 of Dy₂O₂Te(103), with [4-510] along [010], in 66.4 Å² and 152 atoms; the film is strained by +0.0% and −3.8% in the plane and +1.2% along its normal", "values": {"electron_barrier_eV": 0.0, "hole_barrier_eV": 1.66, "work_of_separation_J_per_m2": 2.21, "shortest_distance_across_A": 2.11, "interface_dipole_eV": 2.0}, "standard_errors": {"electron_barrier_eV": 0.2, "hole_barrier_eV": 0.2, "interface_dipole_eV": 0.2}, "definitions": {"electron_barrier_eV": "The substrate's conduction edge less the Fermi level.", "hole_barrier_eV": "The Fermi level less the substrate's valence edge.", "work_of_separation_J_per_m2": "The energy to part the interface into two relaxed slabs, with the film still strained.", "shortest_distance_across_A": "The shortest distance between an atom of the substrate and one of the film.", "interface_dipole_eV": "How far joining raises the film's levels against the substrate's, from where a common vacuum level puts them.", "standard_errors": "Rough allowances for tied endings, a field in a slab, charge in r²SCAN's bands or a semimetal's gap on the k-mesh. They aren't statistical, and leave out the method's own error."}, "search": ["the learned potential PET-MAD, with D3's dispersion, relaxed 32 placings of 2 pairs of endings, and has a work of separation of 2.61 J/m² for this one", "Dy₂O₂Te ends, before relaxing and in one cell of its face, in O, Dy₂Te at 0.7 Å, O at 1.4 Å, O at 2.8 Å", "Ti₂AlN ends, before relaxing and in one cell of its face, in Ti, N at 1.2 Å, Ti at 2.3 Å", "the potential has no spin, and was given Y in place of Dy"], "other_endings": ["in the same DFT with Ti₂AlN ending in Al, Ti at 2.2 Å, which ranks 1.11 J/m² behind: electron barrier 0.24 eV, hole barrier 1.43 eV, dipole +0.93 eV and work of separation 1.11 J/m², with a bare work function of 4.06 eV for Ti₂AlN and Al–O nearest across (its joined cell's furthest atom, of Al, moved 0.26 Å)"], "bonding": "shortest distance across 2.11 Å (Ti–O, the film's atom first); contacts within 1.17 times their covalent radii and 0.7 Å of both atoms' shortest: Ti–O 9.0 per nm² at 2.11–2.45 Å, Ti–Te 9.0 per nm² at 2.86–3.44 Å, Ti–Dy 7.5 per nm² at 2.86–3.57 Å", "structure": {"cell_A": [[-7.797, 0.0, 0.0], [-1.949, -8.511, 0.0], [0.0, 0.0, 48.0]], "symbols": "O Dy Te Dy O O Dy Te Dy O O Dy Te Dy O O Dy Te Dy O O Dy Te Dy O O Dy Te Dy O O Dy Te Dy O O Dy Te Dy O O Dy Te Dy O O Dy Te Dy O O Dy Te Dy O O Dy Te Dy O O Dy Te Dy O O Dy Te Dy O O Dy Te Dy O O Dy Te Dy O Al Ti N Ti Al Ti N Ti Al Ti N Ti Al Ti N Ti Al Ti N Ti Al Ti N Ti Al Ti N Ti Al Ti N Ti Al Ti N Ti Al Ti N Ti Al Ti N Ti Al Ti N Ti Al Ti N Ti Al Ti N Ti Al Ti N Ti Al Ti N Ti Al Ti N Ti Al Ti N Ti", "substrate_atoms": 80, "positions_from_the_learned_potential_A": [[-3.9, -1.94, 6.69], [-3.9, -4.04, 7.48], [-5.86, -6.76, 7.35], [-5.85, -1.15, 7.41], [-5.85, -3.22, 8.13], [-3.9, -4.51, 9.59], [-3.9, -6.68, 10.16], [-3.9, -0.94, 10.2], [-5.85, -3.74, 10.34], [-5.85, -5.88, 10.95], [-3.9, -7.22, 12.35], [-5.85, -0.83, 13.02], [-3.9, -3.63, 13.06], [-5.85, -6.43, 13.09], [-3.9, -0.04, 13.76], [-5.85, -1.38, 15.18], [-5.85, -3.51, 15.85], [-3.9, -6.31, 15.89], [-3.9, -0.59, 15.93], [-3.9, -2.72, 16.6], [-5.85, -4.06, 18.01], [-5.85, -6.19, 18.68], [-5.85, -0.48, 18.72], [-3.9, -3.27, 18.76], [-3.9, -5.4, 19.43], [-5.85, -6.74, 20.85], [-3.9, -0.36, 21.52], [-5.85, -3.15, 21.55], [-3.9, -5.95, 21.59], [-3.9, -8.08, 22.26], [-3.89, -0.89, 23.69], [-3.9, -3.04, 24.27], [-5.89, -5.93, 24.56], [-5.85, -0.1, 24.39], [-5.84, -2.23, 25.02], [-3.93, -3.7, 26.41], [-3.96, -5.81, 27.11], [-3.64, -0.18, 27.53], [-5.81, -2.7, 27.16], [-5.55, -4.54, 28.57], [-7.8, -1.94, 6.69], [-7.8, -4.04, 7.48], [-1.96, -6.76, 7.35], [-1.95, -1.15, 7.41], [-1.95, -3.22, 8.13], [-7.8, -4.51, 9.59], [-7.8, -6.68, 10.16], [-7.8, -0.94, 10.2], [-1.95, -3.74, 10.34], [-1.95, -5.88, 10.95], [-7.8, -7.22, 12.35], [-1.95, -0.83, 13.02], [-7.8, -3.63, 13.06], [-1.95, -6.43, 13.09], [-7.8, -0.04, 13.76], [-1.95, -1.38, 15.18], [-1.95, -3.51, 15.85], [-7.8, -6.31, 15.89], [-7.8, -0.59, 15.93], [-7.8, -2.72, 16.6], [-1.95, -4.06, 18.01], [-1.95, -6.19, 18.68], [-1.95, -0.48, 18.72], [-7.8, -3.27, 18.76], [-7.8, -5.4, 19.43], [-1.95, -6.74, 20.85], [-7.8, -0.36, 21.52], [-1.95, -3.15, 21.55], [-7.8, -5.95, 21.59], [-7.8, -8.08, 22.26], [-7.8, -0.89, 23.69], [-7.79, -3.03, 24.3], [-1.98, -5.87, 24.49], [-1.95, -0.11, 24.4], [-1.94, -2.24, 25.03], [-7.76, -3.65, 26.49], [-7.88, -5.73, 27.14], [-9.54, -8.42, 27.42], [-1.99, -2.89, 27.14], [-2.12, -4.99, 28.32], [-2.7, -3.57, 41.31], [-3.21, -1.97, 39.06], [-4.36, -3.22, 37.88], [-2.7, -3.52, 36.69], [-3.21, -1.93, 34.47], [-2.71, -3.53, 32.26], [-4.35, -3.22, 31.11], [-3.22, -1.92, 29.92], [-2.05, -0.73, 41.31], [-4.51, -7.64, 39.06], [-3.71, -0.38, 37.88], [-2.05, -0.69, 36.69], [-4.51, -7.61, 34.47], [-2.05, -0.68, 32.24], [-3.74, -0.36, 31.06], [-4.5, -7.63, 29.92], [-7.68, -2.62, 41.31], [-0.39, -1.02, 39.06], [-1.55, -2.27, 37.88], [-7.68, -2.58, 36.69], [-0.39, -0.99, 34.47], [-7.69, -2.59, 32.26], [-1.56, -2.28, 31.11], [-0.39, -1.1, 29.88], [-3.35, -6.4, 41.31], [-3.86, -4.8, 39.06], [-5.01, -6.05, 37.88], [-3.35, -6.36, 36.69], [-3.86, -4.77, 34.47], [-3.34, -6.37, 32.24], [-4.99, -6.04, 31.08], [-3.82, -4.76, 29.85], [-8.98, -8.29, 41.31], [-1.69, -6.69, 39.06], [-2.85, -7.95, 37.88], [-8.98, -8.25, 36.69], [-1.69, -6.66, 34.47], [-8.99, -8.25, 32.2], [-2.84, -7.95, 31.01], [-1.71, -6.64, 29.77], [-4.87, -1.67, 41.31], [-5.37, -0.07, 39.06], [-6.53, -1.33, 37.88], [-4.87, -1.63, 36.69], [-5.37, -0.04, 34.47], [-4.87, -1.61, 32.24], [-6.53, -1.33, 31.06], [-5.42, -0.05, 29.75], [-8.33, -5.46, 41.31], [-1.04, -3.86, 39.06], [-2.2, -5.11, 37.88], [-8.33, -5.42, 36.69], [-1.04, -3.82, 34.47], [-8.34, -5.43, 32.25], [-2.2, -5.12, 31.1], [-1.08, -3.9, 29.91], [-6.17, -7.35, 41.31], [-6.67, -5.75, 39.06], [-7.83, -7.0, 37.88], [-6.17, -7.31, 36.69], [-6.67, -5.72, 34.47], [-6.18, -7.31, 32.24], [-7.84, -7.0, 31.04], [-6.63, -5.72, 29.93], [-5.52, -4.51, 41.31], [-6.02, -2.91, 39.06], [-7.18, -4.16, 37.88], [-5.52, -4.47, 36.69], [-6.02, -2.88, 34.47], [-5.51, -4.48, 32.28], [-7.19, -4.19, 31.1], [-6.01, -2.97, 30.03]], "relaxed_positions_A": [[-3.9, -1.94, 6.69], [-3.9, -4.04, 7.48], [-5.86, -6.76, 7.35], [-5.85, -1.15, 7.41], [-5.85, -3.22, 8.13], [-3.9, -4.51, 9.59], [-3.9, -6.68, 10.16], [-3.9, -0.94, 10.2], [-5.85, -3.74, 10.34], [-5.85, -5.88, 10.95], [-3.9, -7.22, 12.35], [-5.85, -0.83, 13.02], [-3.9, -3.63, 13.06], [-5.85, -6.43, 13.09], [-3.9, -0.04, 13.76], [-5.85, -1.38, 15.18], [-5.85, -3.51, 15.85], [-3.9, -6.31, 15.89], [-3.9, -0.59, 15.93], [-3.9, -2.72, 16.6], [-5.85, -4.06, 18.01], [-5.85, -6.19, 18.68], [-5.85, -0.48, 18.72], [-3.9, -3.27, 18.76], [-3.9, -5.4, 19.43], [-5.85, -6.74, 20.85], [-3.9, -0.36, 21.52], [-5.85, -3.15, 21.55], [-3.9, -5.95, 21.59], [-3.9, -8.08, 22.26], [-3.89, -0.88, 23.69], [-3.89, -3.03, 24.29], [-5.83, -5.89, 24.49], [-5.84, -0.09, 24.42], [-5.83, -2.21, 25.03], [-3.9, -3.68, 26.41], [-3.89, -5.82, 27.08], [-3.79, -0.09, 27.49], [-5.8, -2.74, 27.18], [-5.64, -4.78, 28.41], [-7.8, -1.94, 6.69], [-7.8, -4.04, 7.48], [-1.96, -6.76, 7.35], [-1.95, -1.15, 7.41], [-1.95, -3.22, 8.13], [-7.8, -4.51, 9.59], [-7.8, -6.68, 10.16], [-7.8, -0.94, 10.2], [-1.95, -3.74, 10.34], [-1.95, -5.88, 10.95], [-7.8, -7.22, 12.35], [-1.95, -0.83, 13.02], [-7.8, -3.63, 13.06], [-1.95, -6.43, 13.09], [-7.8, -0.04, 13.76], [-1.95, -1.38, 15.18], [-1.95, -3.51, 15.85], [-7.8, -6.31, 15.89], [-7.8, -0.59, 15.93], [-7.8, -2.72, 16.6], [-1.95, -4.06, 18.01], [-1.95, -6.19, 18.68], [-1.95, -0.48, 18.72], [-7.8, -3.27, 18.76], [-7.8, -5.4, 19.43], [-1.95, -6.74, 20.85], [-7.8, -0.36, 21.52], [-1.95, -3.15, 21.55], [-7.8, -5.95, 21.59], [-7.8, -8.08, 22.26], [-7.78, -0.88, 23.68], [-7.78, -3.03, 24.3], [-1.91, -5.84, 24.43], [-1.94, -0.11, 24.42], [-1.93, -2.23, 25.02], [-7.76, -3.65, 26.45], [-7.82, -5.71, 27.18], [-9.73, -8.4, 27.33], [-1.96, -2.86, 27.16], [-2.06, -4.97, 28.23], [-2.74, -3.61, 41.35], [-3.24, -2.01, 39.11], [-4.4, -3.26, 37.92], [-2.74, -3.56, 36.74], [-3.24, -1.97, 34.51], [-2.74, -3.59, 32.27], [-4.39, -3.26, 31.11], [-3.27, -1.96, 29.93], [-2.09, -0.77, 41.35], [-4.54, -7.68, 39.11], [-3.75, -0.42, 37.92], [-2.09, -0.73, 36.74], [-4.54, -7.65, 34.51], [-2.09, -0.74, 32.26], [-3.77, -0.41, 31.08], [-4.52, -7.7, 29.91], [-7.72, -2.66, 41.35], [-0.43, -1.06, 39.11], [-1.58, -2.31, 37.92], [-7.72, -2.62, 36.74], [-0.43, -1.03, 34.51], [-7.72, -2.63, 32.27], [-1.59, -2.33, 31.1], [-0.42, -1.14, 29.88], [-3.39, -6.44, 41.35], [-3.89, -4.84, 39.11], [-5.05, -6.09, 37.92], [-3.39, -6.4, 36.74], [-3.89, -4.81, 34.51], [-3.37, -6.43, 32.23], [-5.02, -6.1, 31.07], [-3.89, -4.8, 29.85], [-9.02, -8.33, 41.35], [-1.73, -6.73, 39.11], [-2.88, -7.99, 37.92], [-9.02, -8.29, 36.74], [-1.73, -6.7, 34.51], [-9.03, -8.31, 32.23], [-2.87, -8.0, 31.01], [-1.71, -6.67, 29.76], [-4.9, -1.71, 41.35], [-5.41, -0.11, 39.11], [-6.56, -1.37, 37.92], [-4.9, -1.67, 36.74], [-5.41, -0.08, 34.51], [-4.91, -1.67, 32.27], [-6.57, -1.38, 31.07], [-5.44, -0.11, 29.85], [-8.37, -5.5, 41.35], [-1.08, -3.9, 39.11], [-2.23, -5.15, 37.92], [-8.37, -5.46, 36.74], [-1.08, -3.86, 34.51], [-8.38, -5.49, 32.26], [-2.24, -5.17, 31.07], [-1.13, -3.94, 29.92], [-6.2, -7.39, 41.35], [-6.71, -5.79, 39.11], [-7.86, -7.04, 37.92], [-6.2, -7.35, 36.74], [-6.71, -5.76, 34.51], [-6.21, -7.36, 32.26], [-7.88, -7.06, 31.07], [-6.69, -5.76, 29.96], [-5.55, -4.55, 41.35], [-6.06, -2.95, 39.11], [-7.21, -4.2, 37.92], [-5.55, -4.51, 36.74], [-6.06, -2.92, 34.51], [-5.54, -4.54, 32.3], [-7.24, -4.24, 31.13], [-6.06, -3.03, 30.02]], "largest_force_eV_per_A": 0.073}, "notes_on_the_results": {"warnings": ["The Fermi level has reached r²SCAN's own conduction band, whose carriers hold it back, so the barriers are less sure. The edges are read just behind the relaxed atoms."]}, "run_times": ["structure search with the learned potential PET-MAD and D3 (152 atoms): 259 s on 16 vCPUs (AMD EPYC).", "r²SCAN+rVV10 potentials and edges of a bulk crystal in our DFT code (5 atoms): 16 s on 16 vCPUs (AMD EPYC).", "HSE06 band edges of a bulk crystal in our DFT code (5 atoms): 61 s on 16 vCPUs (AMD EPYC).", "r²SCAN+rVV10 relaxation of a slab in our DFT code, 5 runs (72 to 152 atoms): 42 to 571 s each on 16 vCPUs (AMD EPYC).", "r²SCAN+rVV10 single point of a slab in our DFT code, 5 runs (72 to 152 atoms): 25 to 426 s each on 16 vCPUs (AMD EPYC)."]}